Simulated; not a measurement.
{"title": "B dissolved in Fe, between its sites and at its vacancies", "series": ["B in elemental metals, at vacancies", "B in elemental metals, between the sites", "Light impurities in Fe, at vacancies", "Light impurities in Fe, between the sites"], "method": "Plane-wave PAW DFT in VASP 6.6.1, in a neutral periodic cell of the ideal crystal, of fixed size, with no spin–orbit coupling. The crystal is treated as wholly ferromagnetic, even above its Curie point, and RPBE leads since r²SCAN overstates such metals' magnetism. No other magnetic order was tried. The learned potentials PET-OMat-S 1.0 and PET-MAD-S 1.6 proposed structures and shaped the optimiser's steps, and give none of the values. PET-MAD-S 1.6 found no usable interstitial path here. RPBE relaxed them with quicker settings: a coarse 2×2×2 k-mesh, a smearing of 0.2 eV, a cutoff of 400 eV, and softer PAW datasets, some with fewer semicore shells. Those also gave the guest's force constants, by central differences with the host held still. Its final energies are single points at 500 eV, with the recommended or harder datasets, on a 5×5×5 mesh in the coarse mesh's density (Harris's energy), extrapolated from a smearing of 0.1 eV to none. For those each structure was given any symmetry that it had within 0.1 Å, and stretched to those datasets' lattice, which was relaxed at 800 eV. r²SCAN and PBEsol gave single points at those structures on the coarse mesh, stretched to each one's own lattice, and take RPBE's correction for the mesh and its force constants. Each relaxed its own gases and elements.", "search": "Each potential relaxed the guest from starts all over the crystal and within 2.8 Å of each vacancy, and shook the lowest forms. RPBE screened the unlike low ones by single points, and relaxed the likeliest. A lower form can be missed, and the guest meets no other defect or guest. Twenty random cases were searched again, harder and from another seed but with the same potentials. They gave no lower interstitial, and one trap that was 0.04 eV lower. ", "definitions": "A solution energy is that of putting one guest atom in the crystal, in the lowest form found, and is positive where that costs energy. It's static unless it has the zero-point energies, of the guest and the gas alone. At a vacancy the guest may take the empty site or lie beside it, and the removed atom joins the host. A binding energy is that gained when an interstitial guest meets a vacancy that is already there. A solubility is the guests per host atom in equilibrium with 1 bar of each named gas, for an ideal gas and guests that don't meet. Above about −2 it only says how far the guest's activity must fall for the solution to be dilute, and any compound that the guest forms with the host would cap it. Values at a temperature count the guest's own harmonic vibrations and its equivalent places, but not the host's vibrations, expansion, melting or changes of phase, which can be worth a decade or two. A relaxation volume is the defect's swelling of the crystal at a fixed shape: the rise in the cell's pressure times its volume, over the bulk modulus for an even scaling of the perfect crystal. A free crystal's can differ much where the crystal is anisotropic or its atoms shift under pressure, and a small one even in sign. The strain energy is roughly what the even swelling would release, and hasn't been taken off.", "known_errors": "The main method was set against measurements of B, C, N or O in metals, few of which are the metals of chips: 4 heats of solution were off by 35% on average (0.32 eV, at worst 0.76, and 1 too high), and their changes between hosts by 29%, with the right sign in 3 of the 3 large ones; 3 heats of solution under −2 eV were off by 3% on average (0.18 eV, at worst 0.25, and 2 too high), and their changes between hosts by 15%, with the right sign in 2 of the 2 large ones; 3 solubilities were off by 1.6 decades on average (at worst 1.6, and 1 too high). That missed our marks for the heats of solution. Any other quantity here is unchecked. In tests, a still finer mesh moved solution and binding energies by up to 0.07 eV (6%) in eight cases, harder datasets at 600 eV by up to 0.04 eV (1%) in six, and a self-consistent density moved five solution energies by up to 0.03 eV (1%). Seventeen metals' vacancies were within 3% of a second program's. The fine mesh's own correction can be 0.6 eV (20 to 60%), so the other methods, which borrow it, aren't wholly independent. The cell's size wasn't tested. Relaxation volumes come from the coarse mesh, and were up to 12% off for five interstitials, and probably about 20% for copper's vacancy, though one doubtful test gave 50%.", "host": {"name": "Fe", "structure": "body-centred cubic", "space_group": "Im-3m (229)", "RPBE lattice constants, Å": [2.862, 2.862, 2.862], "RPBE bulk modulus, under a uniform stretch with no relaxation, GPa": 164, "supercell": "108 sites, about 12 Å or more from their images", "moment, μB per atom": {"RPBE": 2.27, "r²SCAN": 2.71, "PBEsol": 2.08}}, "forms": {"as an interstitial": {"solution energy, eV": {"from α-rhombohedral B": {"static": {"RPBE": 0.72, "r²SCAN": 0.71, "PBEsol": 1.05}}, "from B₂H₆, leaving H₂": {"static": {"RPBE": 0.86, "r²SCAN": 0.84, "PBEsol": 1.1}, "with zero-point energies": {"RPBE": 0.55, "r²SCAN": 0.51, "PBEsol": 0.79}}}, "agreement": "RPBE, r²SCAN and PBEsol put the static solution energy from α-rhombohedral B from 0.71 to 1.05 eV, a spread of 47% of RPBE's value.", "log₁₀ of the solubility in this form": {"under B₂H₆ and H₂": {"100 °C": {"RPBE": -3.7, "r²SCAN": -3.1, "PBEsol": -6.8}, "400 °C": {"RPBE": 0.4, "r²SCAN": 0.7, "PBEsol": -1.3}, "800 °C": {"RPBE": 2.4, "r²SCAN": 2.7, "PBEsol": 1.3}}}, "RPBE's lowest form": {"form": "The guest lies 1.43 Å from the nearest site, which is one of Fe.", "guest's nearest atoms' distances, Å": {"Fe": [1.83, 1.83, 2.02, 2.02, 2.02, 2.02]}, "guest's Bader charge, e": -0.5, "guest's Bader volume, Å³": 7.5, "guest's moment, μB": -0.16, "change in the cell's moment, μB": -0.7, "quanta of the guest's vibrations, meV": [66, 66, 105], "relaxation volume, Å³": 11.9, "strain energy of the fixed cell, eV": 0.06, "atoms around the guest (x y z from it, Å)": "Fe 0.00 0.00 -1.83; Fe 0.00 0.00 1.83; Fe 1.43 -1.43 0.00; Fe -1.43 1.43 0.00; Fe -1.43 -1.43 0.00; Fe 1.43 1.43 0.00; Fe 2.85 0.00 1.45; Fe 0.00 2.85 1.45; Fe 0.00 -2.85 -1.45; Fe -2.85 0.00 -1.45; Fe 0.00 -2.85 1.45; Fe -2.85 0.00 1.45; Fe 2.85 0.00 -1.45; Fe 0.00 2.85 -1.45"}}, "at a vacancy": {"lone vacancy's formation energy, eV": {"RPBE": 2.0, "r²SCAN": 2.07, "PBEsol": 2.44}, "solution energy, with the making of the vacancy, eV": {"from α-rhombohedral B": {"static": {"RPBE": 0.65, "r²SCAN": 0.73, "PBEsol": 0.62}}, "from B₂H₆, leaving H₂": {"static": {"RPBE": 0.78, "r²SCAN": 0.86, "PBEsol": 0.67}, "with zero-point energies": {"RPBE": 0.39, "r²SCAN": 0.45, "PBEsol": 0.27}}}, "binding energy, eV": {"static": {"RPBE": 2.08, "r²SCAN": 2.04, "PBEsol": 2.87}, "with zero-point energies": {"RPBE": 2.17, "r²SCAN": 2.13, "PBEsol": 2.95}}, "agreement": "RPBE, r²SCAN and PBEsol put the static binding energy from 2.04 to 2.87 eV, a spread of 40% of RPBE's value.", "log₁₀ of the vacancies per host atom that would trap half of the guests": {"100 °C": {"RPBE": -29.5, "r²SCAN": -29.1, "PBEsol": -40.2}, "400 °C": {"RPBE": -16.8, "r²SCAN": -16.5, "PBEsol": -22.7}, "800 °C": {"RPBE": -11.0, "r²SCAN": -10.8, "PBEsol": -14.7}}, "log₁₀ of the solubility in this form, with vacancies in equilibrium": {"under B₂H₆ and H₂": {"100 °C": {"RPBE": -1.2, "r²SCAN": -2.0, "PBEsol": 0.4}, "400 °C": {"RPBE": 2.3, "r²SCAN": 1.8, "PBEsol": 3.1}, "800 °C": {"RPBE": 4.0, "r²SCAN": 3.7, "PBEsol": 4.5}}}, "in RPBE": {"form": "The guest is on a site of Fe, 0.0 Å from its centre.", "guest's nearest atoms' distances, Å": {"Fe": [2.39, 2.39, 2.39, 2.39, 2.39, 2.39, 2.39, 2.39, 2.86, 2.86, 2.86, 2.86, 2.86, 2.86]}, "guest's Bader charge, e": -0.6, "guest's Bader volume, Å³": 10.7, "guest's moment, μB": -0.16, "change in the cell's moment, μB": -0.5, "quanta of the guest's vibrations, meV": [22, 22, 22], "relaxation volume, Å³": -3.5, "strain energy of the fixed cell, eV": 0.01, "atoms around the guest (x y z from it, Å)": "Fe -1.38 -1.38 -1.38; Fe 1.38 -1.38 1.38; Fe -1.38 1.38 1.38; Fe -1.38 -1.38 1.38; Fe 1.38 1.38 -1.38; Fe 1.38 -1.38 -1.38; Fe -1.38 1.38 -1.38; Fe 1.38 1.38 1.38; Fe 0.00 -2.86 0.00; Fe -2.86 0.00 0.00; Fe 0.00 0.00 2.86; Fe 2.86 0.00 0.00; Fe 0.00 0.00 -2.86; Fe 0.00 2.86 0.00"}}}, "run_times": ["a perfect crystal, relaxed in r²SCAN in VASP, 3 runs (1 to 12 atoms): 82 to 417 s each on 32 vCPUs (AMD EPYC, Intel Xeon).", "a perfect crystal, relaxed in PBEsol in VASP, 3 runs (1 to 12 atoms): 87 to 209 s each on 32 vCPUs (AMD EPYC, Intel Xeon).", "a perfect crystal, relaxed in RPBE in VASP, 4 runs (1 to 12 atoms): 46 to 324 s each on 32 vCPUs (AMD EPYC, Intel Xeon).", "a reference gas, relaxed in r²SCAN in VASP, with its vibrations, 2 runs (2 to 8 atoms): 197 to 926 s each on 16 vCPUs (AMD EPYC).", "a reference gas, relaxed in PBEsol in VASP, with its vibrations, 2 runs (2 to 8 atoms): 195 to 347 s each on 16 vCPUs (AMD EPYC).", "a reference gas, relaxed in RPBE in VASP, with its vibrations, 2 runs (2 to 8 atoms): 90 to 338 s each on 16 vCPUs (AMD EPYC).", "single points in RPBE in VASP, with Bader charges by critic2, and RPBE's levels on the fine mesh, 5 runs (107 to 109 atoms): 3,252 to 4,105 s each on 32 vCPUs (AMD EPYC, Intel Xeon).", "a r²SCAN single point in VASP, on the coarse mesh, 5 runs (107 to 109 atoms): 3,121 to 10,620 s each on 16 vCPUs (AMD EPYC, Intel Xeon).", "a PBEsol single point in VASP, on the coarse mesh, 5 runs (107 to 109 atoms): 1,959 to 4,716 s each on 16 vCPUs (AMD EPYC, Intel Xeon).", "a search for forms and paths with the learned potential PET-OMat-S 1.0, which only proposes structures (109 atoms): 218 s on 8 vCPUs (Intel Xeon).", "a search for forms and paths with the learned potential PET-MAD-S 1.6, which only proposes structures (109 atoms): 160 s on 8 vCPUs (AMD EPYC).", "the choice of the next runs, with any further paths from the learned potential PET-OMat-S 1.0, 3 runs: 2 to 3 s each on 4 vCPUs (AMD EPYC).", "a RPBE single point in VASP, to screen a proposed structure, 6 runs (107 to 109 atoms): 1,374 to 3,101 s each on 16 vCPUs (AMD EPYC, Intel Xeon).", "a RPBE relaxation in VASP, with the guest's force constants, 2 runs (108 to 109 atoms): 2,842 to 3,737 s each on 32 vCPUs (AMD EPYC).", "a RPBE search for a saddle in VASP, with the guest's force constants and a descent to its ends (109 atoms): 4,270 s on 32 vCPUs (Intel Xeon).", "a search for single sites' forms with the learned potential PET-MAD-S 1.6, which only proposes structures (107 atoms): 349 s on 4 vCPUs (AMD EPYC).", "a search for single sites' forms with the learned potential PET-OMat-S 1.0, which only proposes structures (107 atoms): 123 s on 4 vCPUs (AMD EPYC).", "a RPBE relaxation in VASP (107 atoms): 1,903 s on 32 vCPUs (AMD EPYC).", "a search for the guest's forms at a vacancy with the learned potential PET-OMat-S 1.0, which only proposes structures (108 atoms): 152 s on 8 vCPUs (AMD EPYC).", "a search for the guest's forms at a vacancy with the learned potential PET-MAD-S 1.6, which only proposes structures (108 atoms): 245 s on 8 vCPUs (Intel Xeon)."]}